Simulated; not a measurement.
{"film": "amorphous In–Zn oxide (In:Zn = 1:3)", "defect": "one added O", "series": "Added O atoms in amorphous In–Zn oxide (In:Zn = 1:3), from site to site", "method": "Plane-wave PAW DFT in our DFT code, at the one k-point (¼, ¼, ¼) and at the film's own fixed lattice. r²SCAN found the structures, with the middle of a smooth cutoff at 330 eV in the searches and then at 540 eV. HSE06, DD-PBE0 and HISS are single points at those structures, at 510 eV. DD-PBE0 has 1/ε∞ = 0.252 of exact exchange, by the film's calculated ε∞, and HISS is a double range-separated hybrid. An even number of electrons was relaxed without spin, and then tested for a lower magnetic state in r²SCAN, but in the hybrids only at a peroxide's saddles with a narrow gap. \"HSE06, relaxed\" is no single point, but has each structure converged again in HSE06. At each charge DFT relaxed starting structures about the site. Where a first round of those gave a form of the wanted sort, with an even number of electrons, a learned potential proposed more. The lowest form of that sort was taken, which needn't be the lowest in the cell. Where hops were searched, it then settled, step by step, into any lower minimum that it reaches with its charge kept, either over less than 0.2 eV or, if that minimum is no hop away, by a way no higher than its lowest hop. The film wasn't annealed about it. At −2 the added O is an oxide ion like the rest, and is taken to be the one that is left over when all O are matched to the perfect film's sites by the least movement. At 0 two O are bonded, as a peroxide. The first starts lay within about 3.5 Å of the chosen O, and were followed wherever they relaxed to. The charge −1, which has one hole within 4.2 Å of the added O, was searched from their forms. A single hole counts as trapped if two atoms have at least 0.45 of its spin in r²SCAN, by Hirshfeld's moments. r²SCAN tends to spread a hole, and to distort the film too little about it. It may find none where a hybrid would, and the hybrids' single points may bind one too weakly. That, or a missed form, would make the correlation energy U too low. So a hole was also relaxed in HSE06 directly, with the metals pushed back from one O near the defect, and the spin set there. It began from r²SCAN's lowest minimum, or from the form with no hole, and r²SCAN's starts may include its result. In \"HSE06, relaxed\", levels and comparisons between sites take the lower of the two forms, unless that hole went over 4.2 Å away. Where it's over 0.1 eV the lower, those comparisons leave out the other methods' values that involve this charge, as a film's means always do. They leave out those values in every method where HSE06's hole didn't stay at the defect, and r²SCAN's lies over 0.2 eV above one that spread or went elsewhere. A hop moves the defect by over 1.5 Å, or changes which anions are bonded to each other. It keeps its charge all the way, and in r²SCAN has a barrier back of at least 0.15 eV. Ways on which the charge leaves for a band weren't aimed at, and don't count. An oxide ion often moves by pushing on the next, so any O within 3 Å of it may make that move. But where the spare's own place moves no more than 1.5 Å, it's called a rearrangement, and isn't ranked among the ion's hops. A peroxide's paths were searched without spin, so a lower one on which its two holes part would be missed. A hop's barrier is r²SCAN's highest saddle over the start, with no zero-point energy or correction for images. Where it has several, those within 0.1 eV of that one were tested too, and some lower ones, as where its prefactor is large. So was every saddle at which a peroxide's bond is over 1.6 Å long, or shared with a third O, as the hybrids raise those. Its rate adds the waiting time over any of them that lengthens the wait by a quarter or more in some method. An untested one may still be the slowest. A rate is along that one way, and counts no time in any minimum but the start. A hop's end may fall further. A single hop may be undone, so these aren't the activation energies of diffusion. Climbing-image nudged elastic bands (NEBs) ran towards the likeliest neighbouring minima. A saddle was sought at each hump, and any that converged was relaxed down both sides, until saddles, or NEBs with no hump, joined the two ends, or a few rounds had run. The lowest hops found are given, with each sort of end in turn. Rates are from harmonic transition-state theory with quantum modes and no thermal expansion, times Skodje and Truhlar's tunnelling factor for a parabolic barrier. A prefactor is one saddle's rate divided by exp(−barrier/kT), so it includes the zero-point energy, which the barrier leaves out. Every method's rate has r²SCAN's prefactor, in which any other mode within 15 cm⁻¹ of zero counts as 15. The modes are the whole cell's, at the lower cutoff. Structures and charges are r²SCAN's. A way that was still unjoined after a few rounds of NEBs was dropped, unless those put it under every joined hop, in which case more were run. In, Ga and Zn count as bonded to O, F or N within 2.65, 2.35 and 2.5 Å, and to Cl within 0.35 more. Two anions are bonded within 2.1 Å, or 2.3 with Cl. A metal's count of O leaves out an added O₂. Its bond to O is broken or made if it passes that length by 0.15 Å on both sides.", "film's_making": "The film is modelled by 7 cubic, periodic and stoichiometric cells of 153 atoms, with no surface and no hydrogen of their own. A learned potential cooled each from a melt, at 30 K/ps from 1,900 to 700 K, at no pressure. Most compositions were cooled more slowly, but those like this one then tend to crystallise. 3 more of this film's cells were dropped for beginning to crystallise. r²SCAN relaxed the cells to zero pressure, though a cube keeps a shear stress of about 1 GPa, and aged them: it put a vacancy (neutral, and +2) or a proton at each O, or a hydride beside each metal atom, relaxed, undid that and relaxed again, and kept any form that was over 0.04 eV lower with no O–O or metal–metal bond. A wider search can still find lower ones. A sputtered or ALD film isn't made so, and its structure may differ.", "known_errors": "At 14 sites of seven such defects in two compositions, r²SCAN's search was repeated with about twice the starts and paths. Two, of F and Cl in an O's place, found lower starts and hadn't ended. Of the others' 14 lowest barriers, eight stayed within 0.05 eV, and six fell, by 3 to 23%, so a lower hop is often missed. Converged again in cells four times as large, in r²SCAN at the lower cutoff, 13 barriers moved by 0.06 eV (root mean square; 4% of their mean), and one of them by about 20%. Another, which moves 26 atoms, didn't converge there. At the same structures, 94 r²SCAN barriers, none of them O₂'s, differed in VASP by 0.05 eV (root mean square; 4% of their mean), and the oxide ion's by 9%. Against the RPA at the same structures, 131 barriers of F, Cl, N₂ and the oxide ion differed by 8% in r²SCAN, 4% in HSE06, 5% in DD-PBE0 and 14% in HISS (root mean squares, over their mean of 1.3 eV). But 31 of a peroxide were on average 5% under the RPA's in r²SCAN, and 28% over it in HSE06, 33% in DD-PBE0 and 55% in HISS. These defects' prefactors weren't tested, and nor was the harmonic approximation.", "lab_check": "We know of no measured barrier or rate that is surely this defect's, so these values are unchecked.", "cell": {"atoms": "In18 Zn54 O81", "side_Å": 12.35, "film's_density_g/cm³": 6.03}, "site": "cell 1, site 89, an O that was chosen at random, apart from its cell's others", "charges": [{"charge": "−2", "start": {"it_is": "an oxide ion", "its_anions": [{"atom": "O", "its_metals_(and_how_many_O_each_has)": "Zn at 1.92 Å (4 O), Zn at 1.97 Å (4 O), Zn at 2.01 Å (4 O), Zn at 2.40 Å (5 O)", "Bader_charge_e": -1.28}]}, "other_charges'_lowest_forms,_with_electrons_at_the_conduction_edge": {"0": {"away_Å": 3.5, "over_this_start,_with_that_move_but_no_barrier_eV": {"r²SCAN": 0.79, "HSE06": 1.1, "DD-PBE0": 1.73, "HISS": 1.95, "HSE06, relaxed": 1.15}}, "−1": {"away_Å": 0.5, "over_this_start,_with_that_move_but_no_barrier_eV": {"r²SCAN": 0.69, "HSE06": 1.32, "DD-PBE0": 1.65, "HISS": 1.92, "HSE06, relaxed": 1.29}}}, "search": "22 relaxations at neighbouring places, 28 NEBs and 30 saddles, some of which may be the same", "hops": [{"hop": "the spare oxide ion moves on", "the_spare's_place_moves,_whichever_O_takes_it,_by_Å": 5.93, "saddles_on_the_way": 7, "film's_change": {"furthest_move": "O by 1.68 Å", "move_over_0.5_Å": "12 O, 9 Zn and 1 In", "bonds_broken": "4 In–O and 11 Zn–O", "bonds_made": "4 In–O and 15 Zn–O"}, "saddle": {"its_unstable_mode_moves_most": "O", "moving_O's_metals": "Zn at 1.96 Å (4 O), Zn at 2.05 Å (5 O), In at 2.19 Å (6 O)", "atoms_within_3.5_Å_of_the_moving_O_xyz": "O 0.00 0.00 0.00; Zn 0.05 -1.96 -0.04; Zn -0.86 1.84 0.28; In 1.50 0.93 -1.30; Zn -1.59 0.55 -2.14; Zn -1.72 -0.68 2.03; O 1.98 -1.48 -1.41; O 2.69 1.16 0.40; O -2.35 1.03 1.48; O 0.25 0.58 -2.94; O 0.63 2.82 -0.83; O -1.68 -2.33 0.99; Zn 2.11 0.93 2.10; O -2.31 2.05 -1.15; Zn 3.14 -1.03 0.19; O -3.00 -0.75 -1.28", "imaginary_wavenumber_cm⁻¹": 56}, "end": {"it_is": "an oxide ion", "its_anions": [{"atom": "O", "its_metals_(and_how_many_O_each_has)": "Zn at 1.91 Å (4 O), Zn at 1.99 Å (5 O), Zn at 2.11 Å (5 O), In at 2.20 Å (6 O)", "Bader_charge_e": -1.28}]}, "end_over_the_start_eV": {"r²SCAN": 0.16, "HSE06": 0.16, "DD-PBE0": 0.16, "HISS": 0.17, "HSE06, relaxed": 0.15}, "barrier_eV": {"r²SCAN": 0.88, "HSE06": 0.94, "DD-PBE0": 0.95, "HISS": 1.06, "HSE06, relaxed": 0.95}, "barrier's_range_across_methods": {"eV": 0.18, "percent_of_their_mean": 18}, "zero-point_change_eV": -0.08, "rates": {"100 °C": {"prefactor_THz": 160.0, "log10_of_the_rate_per_second": {"r²SCAN": 2.3, "HSE06": 1.5, "DD-PBE0": 1.4, "HISS": -0.1, "HSE06, relaxed": 1.4}, "range_in_decades": 2.4}, "250 °C": {"prefactor_THz": 130.0, "log10_of_the_rate_per_second": {"r²SCAN": 5.6, "HSE06": 5.1, "DD-PBE0": 5.0, "HISS": 3.9, "HSE06, relaxed": 5.0}, "range_in_decades": 1.7}, "400 °C": {"prefactor_THz": 120.0, "log10_of_the_rate_per_second": {"r²SCAN": 7.5, "HSE06": 7.0, "DD-PBE0": 7.0, "HISS": 6.2, "HSE06, relaxed": 7.0}, "range_in_decades": 1.3}}, "notes": ["Much of the cell rearranges on the way, so its barrier and prefactor may depend strongly on the cell's size."]}, {"hop": "the spare oxide ion moves on", "the_spare's_place_moves,_whichever_O_takes_it,_by_Å": 2.37, "saddles_on_the_way": 3, "film's_change": {"furthest_move": "O by 2.37 Å", "move_over_0.5_Å": "3 O, 3 Zn and 1 In", "bonds_broken": "2 In–O and 2 Zn–O", "bonds_made": "2 In–O and 7 Zn–O"}, "saddle": {"its_unstable_mode_moves_most": "O", "moving_O's_metals": "Zn at 1.85 Å (4 O), Zn at 1.87 Å (5 O), Zn at 1.98 Å (5 O)", "atoms_within_3.5_Å_of_the_moving_O_xyz": "O 0.00 0.00 0.00; Zn -0.70 -1.63 0.51; Zn 0.68 1.41 -1.03; Zn 0.05 0.68 1.86; O 0.06 2.38 0.74; Zn -1.75 1.97 0.00; O 0.16 0.25 -2.66; Zn -1.60 -0.44 -2.12; O -1.11 -1.01 2.31; O -1.82 -2.01 -1.02; O 1.09 -2.70 0.84; Zn 1.39 -1.19 -2.44; O 1.96 0.38 2.49; O -2.94 0.74 -1.19; Zn 2.14 -1.48 1.98; O 2.57 1.88 -0.74", "imaginary_wavenumber_cm⁻¹": 157}, "end": {"it_is": "an oxide ion", "its_anions": [{"atom": "O", "its_metals_(and_how_many_O_each_has)": "Zn at 1.89 Å (4 O), Zn at 1.92 Å (5 O), Zn at 1.98 Å (5 O), Zn at 2.14 Å (5 O), Zn at 2.32 Å (5 O)", "Bader_charge_e": -1.3}]}, "end_over_the_start_eV": {"r²SCAN": 0.77, "HSE06": 0.75, "DD-PBE0": 0.75, "HISS": 0.77, "HSE06, relaxed": 0.75}, "barrier_eV": {"r²SCAN": 1.04, "HSE06": 1.09, "DD-PBE0": 1.09, "HISS": 1.15, "HSE06, relaxed": 1.1}, "barrier's_range_across_methods": {"eV": 0.11, "percent_of_their_mean": 10}, "zero-point_change_eV": -0.03, "rates": {"100 °C": {"prefactor_THz": 1.9, "log10_of_the_rate_per_second": {"HSE06": -2.4, "DD-PBE0": -2.5, "HISS": -3.3, "HSE06, relaxed": -2.5}, "range_in_decades": 0.9}, "250 °C": {"prefactor_THz": 1.8, "log10_of_the_rate_per_second": {"HSE06": 1.8, "DD-PBE0": 1.7, "HISS": 1.1, "HSE06, relaxed": 1.7}, "range_in_decades": 0.6}, "400 °C": {"prefactor_THz": 1.7, "log10_of_the_rate_per_second": {"HSE06": 4.1, "DD-PBE0": 4.0, "HISS": 3.6, "HSE06, relaxed": 4.0}, "range_in_decades": 0.5}}, "notes": ["At the saddle, in r²SCAN, the highest filled level lies over the conduction edge or within 0.3 eV of it, so in a larger cell the band may take its electrons.", "At the end, in r²SCAN, the highest filled level lies over the conduction edge or within 0.3 eV of it, so in a larger cell the band may take its electrons."]}], "barriers_of_the_other_hops_that_were_found,_in_r²SCAN_at_the_lower_cutoff_eV": [1.07, 1.11, 1.21, 1.81], "notes": ["In r²SCAN, another charge's lowest form lies under the top of every hop that was found, so it may sooner change its charge. Doing so in place may take more."]}, {"charge": "0", "start": {"it_is": "a peroxide ion", "bonds": ["O–O at 1.475 Å"], "its_anions": [{"atom": "O", "its_metals_(and_how_many_O_each_has)": "Zn at 1.94 Å (4 O), Zn at 2.08 Å (5 O), Zn at 2.15 Å (4 O)", "Bader_charge_e": -0.73}, {"atom": "O", "its_metals_(and_how_many_O_each_has)": "Zn at 1.99 Å (4 O), Zn at 2.14 Å (5 O), Zn at 2.29 Å (5 O)", "Bader_charge_e": -0.7}]}, "other_charges'_lowest_forms,_with_electrons_at_the_conduction_edge": {"−1": {"away_Å": 3.2, "over_this_start,_with_that_move_but_no_barrier_eV": {"r²SCAN": -0.09, "HSE06": 0.21, "DD-PBE0": -0.08, "HISS": -0.04, "HSE06, relaxed": 0.14}}, "−2": {"away_Å": 3.5, "over_this_start,_with_that_move_but_no_barrier_eV": {"r²SCAN": -0.79, "HSE06": -1.1, "DD-PBE0": -1.73, "HISS": -1.95, "HSE06, relaxed": -1.15}}}, "search": "36 relaxations at neighbouring places, 19 NEBs and 20 saddles, some of which may be the same", "hops": [{"hop": "the O–O bond passes to another pair of O", "saddles_on_the_way": 4, "film's_change": {"furthest_move": "O by 2.01 Å", "move_over_0.5_Å": "3 O and 1 Zn", "bonds_broken": "7 Zn–O", "bonds_made": "6 Zn–O"}, "saddle": {"its_unstable_mode_moves_most": "O", "bonds": ["O–O at 1.793 Å"], "its_anions": [{"atom": "O", "its_metals_(and_how_many_O_each_has)": "Zn at 2.07 Å (5 O), Zn at 2.09 Å (5 O), Zn at 2.42 Å (5 O)", "Bader_charge_e": -0.72}, {"atom": "O", "its_metals_(and_how_many_O_each_has)": "Zn at 2.05 Å (5 O), Zn at 2.06 Å (5 O), Zn at 2.09 Å (4 O), In at 2.14 Å (5 O)", "Bader_charge_e": -0.96}], "moving_O's_metals": "Zn at 2.07 Å (5 O), Zn at 2.09 Å (5 O), Zn at 2.42 Å (5 O)", "atoms_within_3.5_Å_of_the_moving_O_xyz": "O 0.00 0.00 0.00; O -0.73 1.56 0.51; Zn -1.35 -1.48 -0.53; Zn 1.29 1.37 0.91; O 0.49 -2.15 -0.09; Zn -1.43 1.36 -1.40; Zn 0.77 -1.62 1.75; In -1.51 0.53 2.22; O 0.60 0.22 2.68; O -2.40 -1.04 1.10; Zn 1.63 0.93 -2.25; O -2.33 -0.26 -1.91; Zn 1.07 -2.07 -1.98; O 2.47 -0.78 -1.76; O 2.18 2.11 -0.77; O 0.00 2.02 -2.46", "imaginary_wavenumber_cm⁻¹": 235}, "end": {"it_is": "a peroxide ion", "bonds": ["O–O at 1.509 Å"], "its_anions": [{"atom": "O", "its_metals_(and_how_many_O_each_has)": "Zn at 2.00 Å (4 O), Zn at 2.06 Å (4 O), In at 2.14 Å (5 O)", "Bader_charge_e": -0.77}, {"atom": "O", "its_metals_(and_how_many_O_each_has)": "Zn at 1.98 Å (4 O), Zn at 2.11 Å (4 O)", "Bader_charge_e": -0.67}]}, "end_over_the_start_eV": {"r²SCAN": 0.99, "HSE06": 1.11, "DD-PBE0": 1.12, "HISS": 1.29, "HSE06, relaxed": 1.11}, "barrier_eV": {"r²SCAN": 1.23, "HSE06": 1.65, "DD-PBE0": 1.67, "HISS": 2.05, "HSE06, relaxed": 1.65}, "barrier's_range_across_methods": {"eV": 0.83, "percent_of_their_mean": 50}, "zero-point_change_eV": -0.11, "other_saddles_that_slow_it": [{"over_r²SCAN's_highest_eV": {"r²SCAN": -0.01, "HSE06": -0.29, "DD-PBE0": -0.31, "HISS": -0.47}, "imaginary_wavenumber_cm⁻¹": 66, "zero-point_change_eV": -0.08, "prefactor_THz": {"100 °C": 490.0, "250 °C": 380.0, "400 °C": 340.0}}], "rates": {"100 °C": {"prefactor_THz": 1100.0, "log10_of_the_rate_per_second": {"r²SCAN": -1.9, "HSE06": -7.2, "DD-PBE0": -7.5, "HISS": -12.7, "HSE06, relaxed": -7.3}, "range_in_decades": 10.7}, "250 °C": {"prefactor_THz": 720.0, "log10_of_the_rate_per_second": {"r²SCAN": 2.7, "HSE06": -1.0, "DD-PBE0": -1.2, "HISS": -4.9, "HSE06, relaxed": -1.0}, "range_in_decades": 7.6}, "400 °C": {"prefactor_THz": 600.0, "log10_of_the_rate_per_second": {"r²SCAN": 5.2, "HSE06": 2.4, "DD-PBE0": 2.3, "HISS": -0.6, "HSE06, relaxed": 2.4}, "range_in_decades": 5.8}}, "notes": ["Its rates count the other saddle given too, while the barrier and the prefactor beside them are those of r²SCAN's highest alone. A height over it is from single points at both saddles, as the search left them, with spin tested only at a narrow gap. Relaxed HSE06 takes HSE06's."]}], "barriers_of_the_other_hops_that_were_found,_in_r²SCAN_at_the_lower_cutoff_eV": [1.28, 1.36, 1.4, 1.43, 1.74, 2.47], "notes": ["r²SCAN's search also met a minimum 0.15 eV under the start, with the defect 2.6 Å away and 13 of the atoms moved by over 0.5 Å. That may be a gain of the film's own.", "In r²SCAN, HSE06, DD-PBE0, HISS and relaxed HSE06, another charge's lowest form lies under the top of every hop that was found, so it may sooner change its charge in a film that has free electrons. Doing so in place may take more."]}], "note_on_the_runs": "A run of rough relaxations has up to four, with the time of all and the steps of the longest.", "run_times": ["rough r²SCAN relaxations of a search, in our DFT code, 15 runs (154 atoms): 263 to 1,290 s each on 4 vCPUs (AMD EPYC, Intel Xeon).", "rough r²SCAN bands, with their saddles and descents, in our DFT code, 47 runs (154 atoms): 179 to 3,325 s each on 4 vCPUs (AMD EPYC, Intel Xeon).", "r²SCAN saddle search and single point, in our DFT code, 3 runs (154 atoms): 355 to 715 s each on 8 vCPUs (Intel Xeon).", "single points in HSE06, DD-PBE0, HISS, with the search for lower states, in our DFT code, 4 runs (154 atoms): 529 to 967 s each on 16 vCPUs (AMD EPYC, Intel Xeon).", "HSE06 saddle search and single point, in our DFT code (154 atoms): 737 s on 16 vCPUs (AMD EPYC).", "r²SCAN relaxation and single point, in our DFT code, 3 runs (154 atoms): 134 to 361 s each on 8 vCPUs (AMD EPYC, Intel Xeon).", "HSE06 relaxation and single point, in our DFT code, 3 runs (154 atoms): 406 to 560 s each on 16 vCPUs (AMD EPYC, Intel Xeon).", "the whole cell's rough r²SCAN force constants, by finite differences, in our DFT code, 7 runs (154 atoms): 143 to 191 s each on one H100.", "single points in HSE06, DD-PBE0, HISS, with the search for lower states, in our DFT code, 2 runs (154 atoms): 36 to 42 s each on one H100.", "HSE06 saddle search and single point, in our DFT code, 2 runs (154 atoms): 26 to 32 s each on one H100.", "single points in r²SCAN, HSE06, DD-PBE0, HISS, with the search for lower states, in our DFT code, 4 runs (154 atoms): 36 to 62 s each on one H100."]}